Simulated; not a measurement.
{"formula": "FrKSnO3", "space_group": "C2/c", "property": "Bader charges", "method": {"name": "r²SCAN, with Bader's analysis of the density", "program": "our DFT code", "known_error": "In our tests on over 100 crystals, our DFT code's and VASP's mean charges of an element differed by 0.01 e in the median, and by about 0.3 e at most, in perchlorates, where our DFT code's match a calculation with all the electrons."}, "notes": ["A Bader charge is not an oxidation state: in a salt it's usually smaller, and in an alloy it also counts how the atoms share the space.", "Our own script averages the atoms' charges, and gives any maximum of the density on a bond between two like atoms of a non-metal or metalloid to those atoms.", "The values leave out spin–orbit coupling.", "The remaining notes are on the crystal's structure and ground state.", "Nearly all the compounds of Fr from which the hull is built are copies of like elements' compounds, so a missing competing phase is likelier than usual.", "The gap in r²SCAN is typically 20 to 30% too narrow, by our tests."], "structure": {"cell": {"a": 6.497, "b": 12.583, "c": 5.913, "beta": 96.19}, "sites": [["Fr", "4e", 0, 0.2394, 0.25], ["K", "4e", 0, 0.9144, 0.25], ["Sn", "4e", 0, 0.5494, 0.25], ["O", "4e", 0, 0.7037, 0.25], ["O", "8f", 0.2004, 0.479, 0.4955]], "relaxed_in": "r²SCAN", "starting_structure": "a guess, made by putting other elements into another crystal's structure, with its cell estimated from like compounds, by learned potentials and a fit to DFT's volumes"}, "values": {"mean_charges_e": {"Fr": 0.85, "K": 0.84, "Sn": 2.37, "O": -1.35}, "mean_basin_volumes_Å3": {"Fr": 37.7, "K": 18.7, "Sn": 12.3, "O": 17.2}}, "ground_state": {"method": "r²SCAN", "program": "our DFT code", "energy_above_hull_meV_per_atom": 0, "magnetic_order": "none"}, "run_times": {"this_property": ["Our DFT code, r²SCAN single point with Bader charges (12 atoms, 160 k-points): 50 s on 4 vCPUs (Intel Xeon)."]}}